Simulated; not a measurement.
{"formula": "Cd3InCr8S16", "space_group": "R3m", "property": "Bader charges", "method": {"name": "r²SCAN, with Bader's analysis of the density", "program": "our DFT code", "known_error": "In our tests on over 100 crystals, our DFT code's and VASP's mean charges of an element differed by 0.01 e in the median, and by about 0.3 e at most, in perchlorates, where our DFT code's match a calculation with all the electrons."}, "notes": ["A Bader charge is not an oxidation state: in a salt it's usually smaller, and in an alloy it also counts how the atoms share the space.", "Our own script averages the atoms' charges, and gives any maximum of the density on a bond between two like atoms of a non-metal or metalloid to those atoms.", "Electrons between the atoms, as in an electride, count as an atom's unless the density has a maximum there.", "The remaining notes are on the crystal's structure and ground state.", "Without a U, r²SCAN can turn an insulating sulfide or selenide with moments into a metal, as r²SCAN did GaV₄S₈ in our tests, though most such metals had no gap in HSE06 either.", "r²SCAN can give a metal moments that are too large, or that the real one lacks, and can choose the wrong order."], "values": {"mean_charges_e": {"Cd": 0.93, "In": 1.29, "Cr": 1.41, "S": -0.96}, "mean_basin_volumes_Å3": {"Cd": 20.1, "In": 19.7, "Cr": 10.0, "S": 24.2}}, "structure": {"cell": {"a": 7.288, "c": 35.701}, "sites": [["Cd", "3a", 0, 0, 0], ["Cd", "3a", 0, 0, 0.1251], ["Cd", "3a", 0, 0, 0.4998], ["In", "3a", 0, 0, 0.6246], ["Cr", "3a", 0, 0, 0.314], ["Cr", "3a", 0, 0, 0.8119], ["Cr", "9b", 0.165, 0.835, 0.8952], ["Cr", "9b", 0.1658, 0.8342, 0.3959], ["S", "3a", 0, 0, 0.1952], ["S", "3a", 0, 0, 0.4299], ["S", "3a", 0, 0, 0.6943], ["S", "3a", 0, 0, 0.9298], ["S", "9b", 0.1465, 0.8535, 0.768], ["S", "9b", 0.1471, 0.8529, 0.2686], ["S", "9b", 0.1864, 0.8136, 0.0236], ["S", "9b", 0.1868, 0.8132, 0.5229]], "relaxed_in": "r²SCAN", "starting_structure": "a guess, made by putting other elements into another crystal's structure, and relaxing or resizing it with learned potentials"}, "ground_state": {"method": "r²SCAN", "program": "our DFT code", "energy_above_hull_meV_per_atom": 8, "magnetic_order": "ferromagnetic"}, "notes_on_the_results": {"notes": ["The remaining notes are on the crystal's structure and ground state.", "The ground state's Fermi level lies about 0.7 eV above a gap of about 1.0 eV, with 1 electron between them for every 28 atoms."]}, "run_times": {"this_property": ["Our DFT code, r²SCAN single point with Bader charges (28 atoms, 196 k-points, spin-polarised): 57 s on 16 vCPUs (AMD EPYC)."]}}